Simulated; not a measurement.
{"series": "Local modes of B on a site of Si paired with another defect, in hafnon, HfSiO₄", "what_changes": "the partner, with the pair's charge", "about": "These values are gathered from the members' own records, and the series may have further members that aren't given here. A pair of members is compared in the methods that have both. The methods disagree on it if two put it in opposite orders, each by more than any stated margin, and it's otherwise too close to tell if one is within that margin. Signs are counted likewise. A percentage is null where the mean size is within the margin. Agreement between methods doesn't show that they're right.", "quantities": [{"quantity": "the harmonic wavenumber of the highest local vibrational mode of the defect's light atoms and their neighbours, in cm⁻¹", "methods_and_checks": ["Plane-wave PAW DFT in VASP, by finite displacements, in cells of 64 to 224 sites. Each method relaxes the defect itself, on one fixed lattice. A mode counts as local only outside the host's phonon bands, so a defect with none may still vibrate faster than one whose mode lies in a gap between them. Another method's value is for the mode that is highest in r²SCAN, though it may not be that method's own highest. It's r²SCAN's value times their ratio, which may be from a smaller cell or fewer k-points. A small v is a vacancy. For modes of heavier atoms, r²SCAN passed a check against 45 measured lines in semiconductors, with none in an oxide. It found no mode for one. Its harmonic values of the rest were 2.0% off on average and 9% at worst, and its changes between defects in one host were 8% off, with the right sign in 269 of the 270 that were over 3%. HSE06 was about 2% off, and PBEsol and RPBE 3 to 4% too low."], "members": [{"member": "B_Si–v_O(+1)", "note": "In r²SCAN it lies 11% above the host's phonon bands. The light atom with the largest share is B (69%), which is nearest to O at 1.39 Å and O at 1.39 Å.", "r²SCAN": 1240.0, "HSE06": 1262.0, "PBEsol": 1227.0, "RPBE": 1241.0}, {"member": "B_Si–v_O(0)", "note": "In r²SCAN it lies 9% above the host's phonon bands. The light atom with the largest share is B (69%), which is nearest to O at 1.39 Å and O at 1.40 Å.", "r²SCAN": 1223.0, "HSE06": 1244.0, "PBEsol": 1205.0, "RPBE": 1214.0}, {"member": "B_Si–F_O(0)", "note": "In r²SCAN it lies 9% above the host's phonon bands. The light atom with the largest share is B (67%), which is nearest to O at 1.39 Å and O at 1.40 Å.", "r²SCAN": 1215.0, "HSE06": 1236.0, "PBEsol": 1200.0, "RPBE": 1208.0}, {"member": "B_Si–Si_Hf(-1)", "note": "In r²SCAN it lies in the gap between the host's phonon bands, from 681 to 877 cm⁻¹. It's mostly a motion of the atoms about the light ones.", "r²SCAN": 846.0, "HSE06": 862.0, "PBEsol": 816.0, "RPBE": 819.0}, {"member": "B_Si–Si_Hf(-2)", "note": "In r²SCAN it lies in the gap between the host's phonon bands, from 681 to 877 cm⁻¹. The light atom with the largest share is B (36%), which is nearest to O at 1.45 Å and O at 1.46 Å.", "r²SCAN": 814.0, "HSE06": 828.0, "PBEsol": 813.0, "RPBE": 826.0}, {"member": "B_Si–Ti_Hf(-1)", "note": "In r²SCAN it lies in the gap between the host's phonon bands, from 681 to 877 cm⁻¹. The light atom with the largest share is B (56%), which is nearest to O at 1.48 Å and O at 1.48 Å.", "r²SCAN": 838.0, "HSE06": 862.0, "PBEsol": 829.0, "RPBE": 832.0}, {"member": "B_Si–Y_Hf(0)", "note": "In r²SCAN it lies 9% above the host's phonon bands. The light atom with the largest share is B (62%), which is nearest to O at 1.38 Å and O at 1.38 Å.", "r²SCAN": 1220.0, "HSE06": 1233.0, "PBEsol": 1204.0, "RPBE": 1210.0}, {"member": "B_Si–La_Hf(-1)", "note": "In r²SCAN it lies in the gap between the host's phonon bands, from 681 to 877 cm⁻¹. The light atom with the largest share is B (72%), which is nearest to O at 1.46 Å and O at 1.46 Å.", "r²SCAN": 743.0, "HSE06": 760.0, "PBEsol": 769.0, "RPBE": 772.0}, {"member": "B_Si–La_Hf(0)", "note": "In r²SCAN it lies 10% above the host's phonon bands. The light atom with the largest share is B (63%), which is nearest to O at 1.38 Å and O at 1.38 Å.", "r²SCAN": 1232.0, "HSE06": 1242.0, "PBEsol": 1213.0, "RPBE": 1217.0}], "agreement": {"margin": 10.0, "all methods": {"on_each_member's_sign": {"agree": 9, "disagree": 0}, "on_each_pair's_order": {"agree": 26, "disagree": 0, "too_close_to_tell": 10}}, "HSE06 against r²SCAN": {"on_each_member's_sign": {"agree": 9, "disagree": 0}, "on_each_pair's_order": {"agree": 28, "disagree": 0, "too_close_to_tell": 8}, "mean_difference": 17.6, "mean_absolute_difference_as_percent_of_the_mean_size": 1.7, "mean_absolute_difference_in_changes_between_members_as_percent_of_their_mean_size": 2.3}, "PBEsol against r²SCAN": {"on_each_member's_sign": {"agree": 9, "disagree": 0}, "on_each_pair's_order": {"agree": 28, "disagree": 0, "too_close_to_tell": 8}, "mean_difference": -10.6, "mean_absolute_difference_as_percent_of_the_mean_size": 1.6, "mean_absolute_difference_in_changes_between_members_as_percent_of_their_mean_size": 6.8}, "RPBE against r²SCAN": {"on_each_member's_sign": {"agree": 9, "disagree": 0}, "on_each_pair's_order": {"agree": 26, "disagree": 0, "too_close_to_tell": 10}, "mean_difference": -3.56, "mean_absolute_difference_as_percent_of_the_mean_size": 1.2, "mean_absolute_difference_in_changes_between_members_as_percent_of_their_mean_size": 7.5}}}]}